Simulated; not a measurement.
{"material": "I4/mmm Ca₄P₂O(001) on P2₁3 RuSi(100)", "family": "junctions of semiconductors and insulators", "design": {"substrate": "RuSi", "film": "Ca4P2O", "fit": 1}, "method": "One abrupt interface between two stoichiometric slabs in vacuum, at 0 K, with the film strained to the substrate. Indices are on the axes of each space group's standard setting. Each crystal was relaxed beforehand in r²SCAN+rVV10 in VASP. The learned potential PET-MAD ranked its faces and endings, and with D3 chose the arrangement, and but for magnetic metals and some other magnets set the film's thinning and inner displacements and each slab's far face, which DFT holds as they are. r²SCAN+rVV10 in our DFT code (PAW, 480 eV, dipole correction) relaxed up to 6 Å on each side of the interface, and the same atoms of each slab alone, for up to three pairs of endings. The values are those of the pair with the highest work of separation less the cost of its two cuts, which is the potential's less what the bare slabs gain in DFT. Band edges are those of the unstrained bulk crystals in HSE06, plus any spin–orbit shift from r²SCAN in VASP, lined up by the atoms' potentials in each slab's middle, and followed to the interface along any field there.", "check_against_measurements": {"summary": "The valence offsets were compared with published measurements on 103 pairs, whatever face was measured, and the conduction offsets on 40, many of them derived from measured gaps. They were 0.91 and 0.93 eV off (root mean square). Half of the valence offsets were within 0.38 eV, but 19 missed by over 1 eV, and the worst by 3.9 eV. Sorted afterwards, those with a face that is said to be made neutral by a partly filled plane, or with a warning of a field, did no better than predicting no change, and those with a gap of over 6 eV were about 1.2 eV off. The work and the dipole are unchecked. About a fifth of the library was added after this comparison: most of its magnets, ordered alloys and semimetals, every crystal of over 24 atoms, and those with Pr, Nd or a noble gas.", "properties": {"valence offset": {"bar": "missed, with a mean error in a change of 0.92 eV, against a bar of 0.35 and 1.76 for predicting no change", "least_change_taken_as_resolved": "0.95 eV"}, "conduction offset": {"bar": "missed, with a mean error in a change of 0.70 eV, against a bar of 0.35 and 1.42 for predicting no change", "least_change_taken_as_resolved": "0.95 eV"}}}, "known_limit": "Our DFT code often warns that a k-mesh, which is shifted off Γ, lacks the crystal's symmetry. For 107 bulk crystals with that warning, the HSE06 gaps were within 0.1 eV of VASP's. Its effect on the slabs is untested.", "warnings": ["Nothing tests how far the two crystals would react in time, or whether this interface could be grown. Other faces, endings or oxygen contents can give very different values."], "caution": "Some of these results are doubtful; see the notes after them.", "substrate": {"formula": "RuSi", "space_group": "P2_13", "lattice_lengths_A": [4.701, 4.701, 4.701], "face": "(100)", "cells_in_the_ending": 1, "outer_planes_before_relaxing": "RuSi, RuSi at 1.1 Å, RuSi at 2.4 Å", "on_the_relaxed_bare_face": "each element's outermost atom lies at a depth of 0.0 Å for Ru and 0.0 Å for Si", "hse06_gap_eV": 0.7, "r2scan_rvv10_gap_without_spin_orbit_coupling_eV": 0.3, "spin_orbit_coupling_included": true, "bare_ionisation_energy_eV": 4.97, "bare_electron_affinity_eV": 4.27}, "film": {"formula": "Ca4P2O", "space_group": "I4/mmm", "lattice_lengths_A": [4.483, 4.483, 15.008], "face": "(001)", "cells_in_the_ending": 1, "outer_planes_before_relaxing": "Ca, P at 0.6 Å, Ca₂O at 2.6 Å", "on_the_relaxed_bare_face": "each element's outermost atom lies at a depth of 0.0 Å for Ca, 0.4 Å for P and 2.4 Å for O", "note": "The lattice lengths are the unstrained crystal's, and the bare levels the strained film's.", "hse06_gap_eV": 2.04, "r2scan_rvv10_gap_without_spin_orbit_coupling_eV": 1.58, "spin_orbit_coupling_included": false, "bare_ionisation_energy_eV": 4.33, "bare_electron_affinity_eV": 2.29}, "fit": "1 cell of Ca₄P₂O(001) on 1 of RuSi(100), with [100] along [010], in 22.1 Å² and 61 atoms; the film is strained by +4.9% and +4.9% in the plane and −2.1% along its normal", "values": {"valence_offset_eV": -0.97, "conduction_offset_eV": 0.37, "work_of_separation_J_per_m2": 2.27, "shortest_distance_across_A": 2.41, "interface_dipole_eV": -1.61, "alignment": "straddling (type I), with the lower conduction edge in RuSi and the higher valence edge in RuSi"}, "standard_errors": {}, "definitions": {"valence_offset_eV": "The film's valence edge less the substrate's.", "conduction_offset_eV": "The film's conduction edge less the substrate's.", "work_of_separation_J_per_m2": "The energy to part the interface into two relaxed slabs, with the film still strained.", "shortest_distance_across_A": "The shortest distance between an atom of the substrate and one of the film.", "interface_dipole_eV": "How far joining raises the film's levels against the substrate's, from where a common vacuum level puts them."}, "search": ["the learned potential PET-MAD, with D3's dispersion, relaxed 32 placings, and has a work of separation of 2.54 J/m² for this one", "RuSi ends, before relaxing and in one cell of its face, in RuSi, RuSi at 1.1 Å, RuSi at 2.4 Å", "Ca₄P₂O ends, before relaxing and in one cell of its face, in Ca, P at 0.6 Å, Ca₂O at 2.6 Å"], "other_endings": [], "bonding": "shortest distance across 2.41 Å (P–Ru, the film's atom first); contacts within 1.17 times their covalent radii and 0.7 Å of both atoms' shortest: P–Ru 4.5 per nm² at 2.41 Å, Ca–Ru 4.5 per nm² at 3.00 Å, Ca–Si 9.0 per nm² at 3.07–3.33 Å", "structure": {"cell_A": [[4.701, 0.0, 0.0], [0.0, 4.701, 0.0], [0.0, 0.0, 57.6]], "symbols": "Ru Si Si Ru Ru Si Si Ru Ru Si Si Ru Ru Si Si Ru Ru Si Si Ru Ru Si Si Ru Ru Si Si Ru Ru Si Si Ru Ru Si Si Ru Ru Si Si Ru Ca P Ca Ca O P Ca Ca P Ca Ca O P Ca Ca P Ca Ca O P Ca", "substrate_atoms": 40, "positions_from_the_learned_potential_A": [[0.49, 2.01, 7.08], [2.88, 2.8, 7.11], [0.42, 4.34, 7.8], [2.85, 0.48, 7.96], [1.84, 2.91, 9.29], [4.28, 1.94, 9.3], [1.95, 0.43, 10.17], [4.15, 4.15, 10.31], [0.55, 1.79, 11.53], [2.77, 2.77, 11.68], [0.41, 4.29, 12.5], [2.92, 0.56, 12.65], [1.79, 2.92, 13.87], [4.29, 1.94, 14.03], [1.94, 0.41, 14.85], [4.14, 4.14, 15.0], [0.56, 1.79, 16.23], [2.76, 2.76, 16.38], [0.41, 4.29, 17.2], [2.92, 0.56, 17.35], [1.79, 2.92, 18.58], [4.29, 1.94, 18.73], [1.94, 0.41, 19.55], [4.14, 4.14, 19.71], [0.56, 1.79, 20.93], [2.76, 2.76, 21.08], [0.41, 4.29, 21.9], [2.92, 0.56, 22.06], [1.79, 2.92, 23.28], [4.29, 1.94, 23.43], [1.93, 0.41, 24.25], [4.15, 4.14, 24.4], [0.55, 1.79, 25.62], [2.75, 2.78, 25.74], [0.38, 4.28, 26.65], [2.88, 0.57, 26.66], [1.8, 2.84, 27.95], [4.23, 2.01, 28.24], [1.76, 0.46, 28.76], [4.11, 4.39, 29.09], [2.0, 2.38, 50.52], [4.33, 0.02, 50.09], [1.99, 0.02, 48.1], [4.34, 2.37, 48.1], [1.99, 2.37, 48.14], [4.34, 0.02, 46.11], [1.99, 2.38, 45.54], [4.34, 0.02, 43.27], [1.99, 2.38, 42.7], [4.34, 2.37, 40.73], [1.99, 0.02, 40.73], [4.34, 0.02, 40.73], [1.99, 2.37, 38.76], [4.34, 0.02, 38.19], [1.99, 2.37, 35.92], [4.34, 0.02, 35.36], [1.98, 0.04, 33.42], [4.33, 2.35, 33.41], [1.99, 2.37, 33.46], [4.36, 4.61, 31.48], [1.97, 2.64, 30.88]], "relaxed_positions_A": [[0.49, 2.01, 7.08], [2.88, 2.8, 7.11], [0.42, 4.34, 7.8], [2.85, 0.48, 7.96], [1.84, 2.91, 9.29], [4.28, 1.94, 9.3], [1.95, 0.43, 10.17], [4.15, 4.15, 10.31], [0.55, 1.79, 11.53], [2.77, 2.77, 11.68], [0.41, 4.29, 12.5], [2.92, 0.56, 12.65], [1.79, 2.92, 13.87], [4.29, 1.94, 14.03], [1.94, 0.41, 14.85], [4.14, 4.14, 15.0], [0.56, 1.79, 16.23], [2.76, 2.76, 16.38], [0.41, 4.29, 17.2], [2.92, 0.56, 17.35], [1.79, 2.92, 18.58], [4.29, 1.94, 18.73], [1.94, 0.41, 19.55], [4.14, 4.14, 19.71], [0.56, 1.79, 20.93], [2.76, 2.76, 21.08], [0.41, 4.29, 21.9], [2.92, 0.56, 22.06], [1.79, 2.92, 23.28], [4.29, 1.94, 23.43], [1.93, 0.41, 24.26], [4.15, 4.14, 24.39], [0.55, 1.79, 25.61], [2.75, 2.79, 25.76], [0.4, 4.3, 26.66], [2.9, 0.58, 26.66], [1.79, 2.83, 27.96], [4.22, 1.99, 28.25], [1.8, 0.44, 28.78], [4.12, 4.38, 29.14], [1.95, 2.33, 50.62], [4.28, -0.04, 50.18], [1.94, -0.03, 48.19], [4.29, 2.32, 48.19], [1.94, 2.32, 48.23], [4.29, -0.03, 46.2], [1.94, 2.32, 45.63], [4.29, -0.03, 43.36], [1.94, 2.32, 42.79], [4.29, 2.32, 40.82], [1.94, -0.03, 40.82], [4.29, -0.03, 40.82], [1.94, 2.32, 38.85], [4.29, -0.03, 38.28], [1.94, 2.32, 36.01], [4.29, -0.03, 35.45], [1.94, -0.02, 33.52], [4.29, 2.3, 33.51], [1.94, 2.32, 33.57], [4.29, 4.53, 31.54], [1.91, 2.6, 30.95]], "largest_force_eV_per_A": 0.047}, "notes_on_the_results": {"warnings": ["Alone, the slab of RuSi has states deep in its gap, as a face that isn't fully reconstructed does. Its bare levels, the dipole and the work may therefore be far from a real surface's, and so may the line-up where the crystals hardly bond.", "In the slab of Ca₄P₂O, the elements' potentials have shifted from the bulk's by amounts that differ by 0.28 eV, and their mean places its edges.", "The joined cell has next to no gap in r²SCAN, so the offsets depend on how the states there are filled."]}, "run_times": ["structure search with the learned potential PET-MAD and D3 (61 atoms): 125 s on 16 vCPUs (AMD EPYC).", "r²SCAN+rVV10 potentials and edges of a bulk crystal in our DFT code, 2 runs (7 to 8 atoms): 5 to 6 s each on 16 vCPUs (AMD EPYC).", "HSE06 band edges of a bulk crystal in our DFT code, 2 runs (7 to 8 atoms): 6 to 9 s each on 16 vCPUs (AMD EPYC).", "r²SCAN+rVV10 relaxation of a slab in our DFT code, 3 runs (21 to 61 atoms): 11 to 166 s each on 16 vCPUs (AMD EPYC).", "r²SCAN+rVV10 single point of a slab in our DFT code, 3 runs (21 to 61 atoms): 11 to 82 s each on 16 vCPUs (AMD EPYC)."]}